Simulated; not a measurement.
{"material": "P6₃/mmc LiO(10-10) on Fm-3m Mg₂Si(111)", "family": "junctions of semiconductors and insulators", "design": {"substrate": "Mg2Si", "film": "LiO", "fit": 1}, "method": "One abrupt interface between two stoichiometric slabs in vacuum, at 0 K, with the film strained to the substrate. Indices are on the axes of each space group's standard setting. Each crystal was relaxed beforehand in r²SCAN+rVV10 in VASP. The learned potential PET-MAD ranked its faces and endings, and with D3 chose the arrangement, and but for magnetic metals and some other magnets set the film's thinning and inner displacements and each slab's far face, which DFT holds as they are. r²SCAN+rVV10 in our DFT code (PAW, 480 eV, dipole correction) relaxed up to 6 Å on each side of the interface, and the same atoms of each slab alone, for up to three pairs of endings. The values are those of the pair with the highest work of separation less the cost of its two cuts, which is the potential's less what the bare slabs gain in DFT. Band edges are those of the unstrained bulk crystals in HSE06, plus any spin–orbit shift from r²SCAN in VASP, lined up by the atoms' potentials in each slab's middle, and followed to the interface along any field there.", "check_against_measurements": {"summary": "The valence offsets were compared with published measurements on 103 pairs, whatever face was measured, and the conduction offsets on 40, many of them derived from measured gaps. They were 0.91 and 0.93 eV off (root mean square). Half of the valence offsets were within 0.38 eV, but 19 missed by over 1 eV, and the worst by 3.9 eV. Sorted afterwards, those with a face that is said to be made neutral by a partly filled plane, or with a warning of a field, did no better than predicting no change, and those with a gap of over 6 eV were about 1.2 eV off. The work and the dipole are unchecked. About a fifth of the library was added after this comparison: most of its magnets, ordered alloys and semimetals, every crystal of over 24 atoms, and those with Pr, Nd or a noble gas.", "properties": {"valence offset": {"bar": "missed, with a mean error in a change of 0.92 eV, against a bar of 0.35 and 1.76 for predicting no change", "least_change_taken_as_resolved": "0.95 eV"}, "conduction offset": {"bar": "missed, with a mean error in a change of 0.70 eV, against a bar of 0.35 and 1.42 for predicting no change", "least_change_taken_as_resolved": "0.95 eV"}}}, "known_limit": "Our DFT code often warns that a k-mesh, which is shifted off Γ, lacks the crystal's symmetry. For 107 bulk crystals with that warning, the HSE06 gaps were within 0.1 eV of VASP's. Its effect on the slabs is untested.", "warnings": ["Nothing tests how far the two crystals would react in time, or whether this interface could be grown. Other faces, endings or oxygen contents can give very different values."], "caution": "Some of these results are doubtful; see the notes after them.", "substrate": {"formula": "Mg2Si", "space_group": "Fm-3m", "lattice_lengths_A": [6.322, 6.322, 6.322], "face": "(111)", "cells_in_the_ending": 1, "outer_planes_before_relaxing": "Mg, Si at 0.9 Å, Mg at 1.8 Å", "on_the_relaxed_bare_face": "each element's outermost atom lies at a depth of 0.0 Å for Mg and 0.7 Å for Si", "hse06_gap_eV": 0.54, "r2scan_rvv10_gap_without_spin_orbit_coupling_eV": 0.4, "spin_orbit_coupling_included": false, "bare_ionisation_energy_eV": 3.44, "bare_electron_affinity_eV": 2.9}, "film": {"formula": "LiO", "space_group": "P6_3/mmc", "lattice_lengths_A": [3.1, 3.1, 7.562], "face": "(10-10)", "cells_in_the_ending": 1, "outer_planes_before_relaxing": "Li, O₂ at 0.9 Å, Li₂ at 1.8 Å, LiO₂ at 2.7 Å", "on_the_relaxed_bare_face": "each element's outermost atom lies at a depth of 0.0 Å for Li and 0.8 Å for O", "note": "The lattice lengths are the unstrained crystal's, and the bare levels the strained film's.", "hse06_gap_eV": 4.36, "r2scan_rvv10_gap_without_spin_orbit_coupling_eV": 2.72, "spin_orbit_coupling_included": false, "bare_ionisation_energy_eV": 4.56, "bare_electron_affinity_eV": 0.19}, "fit": "3 cells of LiO(10-10) on 4 of Mg₂Si(111), with [0001] along [1-21], in 69.2 Å² and 228 atoms; the film is strained by +2.4% and −3.9% in the plane and +1.4% along its normal", "values": {"valence_offset_eV": -1.32, "conduction_offset_eV": 2.5, "work_of_separation_J_per_m2": 1.4, "shortest_distance_across_A": 1.9, "interface_dipole_eV": -0.21, "alignment": "straddling (type I), with the lower conduction edge in Mg₂Si and the higher valence edge in Mg₂Si"}, "standard_errors": {}, "definitions": {"valence_offset_eV": "The film's valence edge less the substrate's.", "conduction_offset_eV": "The film's conduction edge less the substrate's.", "work_of_separation_J_per_m2": "The energy to part the interface into two relaxed slabs, with the film still strained.", "shortest_distance_across_A": "The shortest distance between an atom of the substrate and one of the film.", "interface_dipole_eV": "How far joining raises the film's levels against the substrate's, from where a common vacuum level puts them."}, "search": ["the learned potential PET-MAD, with D3's dispersion, relaxed 32 placings, and has a work of separation of 1.71 J/m² for this one", "Mg₂Si ends, before relaxing and in one cell of its face, in Mg, Si at 0.9 Å, Mg at 1.8 Å", "LiO ends, before relaxing and in one cell of its face, in Li, O₂ at 0.9 Å, Li₂ at 1.8 Å, LiO₂ at 2.7 Å"], "other_endings": [], "bonding": "shortest distance across 1.90 Å (O–Mg, the film's atom first); contacts within 1.17 times their covalent radii and 0.7 Å of both atoms' shortest: O–Mg 5.8 per nm² at 1.90–1.93 Å, Li–Si 1.4 per nm² at 2.71 Å", "structure": {"cell_A": [[0.0, 7.743, 0.0], [-8.94, 0.0, 0.0], [0.0, 0.0, 56.0]], "symbols": "Mg Si Mg Mg Si Mg Mg Si Mg Mg Si Mg Mg Si Mg Mg Si Mg Mg Si Mg Mg Si Mg Mg Si Mg Mg Si Mg Mg Si Mg Mg Si Mg Mg Si Mg Mg Si Mg Mg Si Mg Mg Si Mg Mg Si Mg Mg Si Mg Mg Si Mg Mg Si Mg Mg Si Mg Mg Si Mg Mg Si Mg Mg Si Mg Mg Si Mg Mg Si Mg Mg Si Mg Mg Si Mg Li O O Li Li Li O O Li O O Li Li Li O O Li O O Li Li Li O O Li O O Li Li Li O O Li O O Li Li Li O O Li O O Li Li O O Li Li O O Li Li Li O O Li O O Li Li Li O O Li O O Li Li Li O O Li O O Li Li Li O O Li O O Li Li Li O O Li O O Li Li O O Li Li O O Li Li Li O O Li O O Li Li Li O O Li O O Li Li Li O O Li O O Li Li Li O O Li O O Li Li Li O O Li O O Li Li O O Li", "substrate_atoms": 84, "positions_from_the_learned_potential_A": [[-4.47, 2.58, 6.99], [-4.47, 0.0, 7.67], [-2.23, 1.29, 8.66], [-4.47, 0.0, 10.44], [-2.23, 1.29, 11.37], [-4.47, 2.58, 12.27], [-2.24, 1.29, 14.09], [-4.47, 2.58, 15.0], [-4.47, 7.74, 15.92], [-4.47, 2.58, 17.74], [-4.47, 7.74, 18.65], [-2.24, 1.29, 19.57], [-4.47, 7.74, 21.39], [-2.24, 1.29, 22.3], [-4.47, 2.58, 23.22], [-2.24, 1.29, 25.04], [-4.48, 2.58, 25.92], [-4.45, 0.0, 26.92], [-4.51, 2.61, 28.74], [-4.45, 7.73, 29.61], [-2.19, 1.21, 30.5], [-6.71, 6.45, 6.99], [-6.71, 3.87, 7.67], [-4.47, 5.16, 8.66], [-6.7, 3.87, 10.44], [-4.47, 5.16, 11.37], [-6.71, 6.45, 12.27], [-4.47, 5.16, 14.09], [-6.71, 6.45, 15.0], [-6.71, 3.87, 15.92], [-6.71, 6.45, 17.74], [-6.71, 3.87, 18.65], [-4.47, 5.16, 19.57], [-6.71, 3.87, 21.39], [-4.47, 5.16, 22.3], [-6.71, 6.45, 23.22], [-4.47, 5.16, 25.04], [-6.7, 6.46, 25.9], [-6.72, 3.88, 26.88], [-6.67, 6.47, 28.71], [-6.73, 3.88, 29.5], [-4.64, 5.25, 30.85], [-8.94, 2.58, 6.99], [-8.94, 0.0, 7.67], [-6.7, 1.29, 8.66], [-8.94, 0.0, 10.44], [-6.7, 1.29, 11.37], [-0.0, 2.58, 12.27], [-6.71, 1.29, 14.09], [-8.94, 2.58, 15.0], [0.0, 0.0, 15.92], [-8.94, 2.58, 17.74], [0.0, 0.0, 18.65], [-6.71, 1.29, 19.57], [0.0, 0.0, 21.39], [-6.71, 1.29, 22.3], [-8.94, 2.58, 23.22], [-6.71, 1.29, 25.04], [-0.01, 2.58, 25.91], [-8.93, 7.74, 26.92], [-8.92, 2.57, 28.75], [-8.89, 0.01, 29.58], [-6.57, 1.22, 30.84], [-2.23, 6.45, 6.99], [-2.23, 3.87, 7.67], [-8.94, 5.16, 8.66], [-2.23, 3.87, 10.44], [-8.94, 5.16, 11.37], [-2.24, 6.45, 12.27], [-0.0, 5.16, 14.09], [-2.24, 6.45, 15.0], [-2.24, 3.87, 15.92], [-2.24, 6.45, 17.74], [-2.24, 3.87, 18.65], [-0.0, 5.16, 19.57], [-2.24, 3.87, 21.39], [0.0, 5.16, 22.3], [-2.24, 6.45, 23.22], [0.0, 5.16, 25.04], [-2.23, 6.45, 25.92], [-2.24, 3.86, 26.93], [-2.25, 6.4, 28.76], [-2.27, 3.86, 29.59], [-8.92, 5.22, 30.49], [-8.46, 7.09, 49.01], [-6.97, 6.31, 48.24], [-6.97, 0.12, 48.25], [-8.47, 1.32, 47.3], [-8.47, 5.11, 47.29], [-1.02, 7.09, 46.47], [-1.02, 3.98, 46.58], [-1.02, 2.46, 46.58], [-8.47, 3.22, 45.64], [-8.47, 6.32, 45.56], [-8.47, 0.11, 45.56], [-1.02, 1.31, 44.69], [-1.02, 5.13, 44.69], [-8.47, 7.09, 43.8], [-8.47, 3.99, 43.82], [-8.47, 2.45, 43.82], [-6.98, 3.22, 42.89], [-6.98, 6.32, 42.87], [-6.98, 0.12, 42.87], [-8.47, 1.29, 41.98], [-8.47, 5.16, 41.98], [-1.02, 7.09, 41.08], [-1.02, 3.99, 41.1], [-1.02, 2.45, 41.1], [-8.47, 3.22, 40.16], [-8.47, 6.32, 40.14], [-8.47, 0.12, 40.14], [-1.02, 1.29, 39.26], [-1.02, 5.16, 39.26], [-8.47, 7.09, 38.36], [-8.47, 3.99, 38.38], [-8.47, 2.45, 38.38], [-6.97, 3.22, 37.43], [-6.98, 6.33, 37.48], [-6.99, 0.12, 37.47], [-8.46, 1.3, 36.54], [-8.44, 5.2, 36.57], [-1.01, 7.09, 35.71], [-1.05, 3.98, 35.61], [-1.01, 2.45, 35.61], [-8.46, 3.31, 34.73], [-8.42, 6.4, 34.79], [-8.46, 0.17, 34.75], [-6.85, 1.03, 33.94], [-6.91, 5.43, 33.83], [-0.38, 4.95, 32.37], [-8.32, 4.02, 32.98], [-6.65, 3.59, 32.17], [-2.5, 7.09, 49.01], [-1.01, 6.31, 48.24], [-1.01, 0.12, 48.25], [-2.51, 1.32, 47.3], [-2.51, 5.11, 47.29], [-4.0, 7.09, 46.47], [-4.0, 3.98, 46.58], [-4.0, 2.46, 46.58], [-2.51, 3.22, 45.64], [-2.51, 6.32, 45.56], [-2.51, 0.11, 45.56], [-4.0, 1.31, 44.69], [-4.0, 5.13, 44.69], [-2.51, 7.09, 43.8], [-2.51, 3.99, 43.82], [-2.51, 2.45, 43.82], [-1.02, 3.22, 42.89], [-1.02, 6.32, 42.87], [-1.02, 0.12, 42.87], [-2.51, 1.29, 41.98], [-2.51, 5.16, 41.98], [-4.0, 7.09, 41.08], [-4.0, 3.99, 41.1], [-4.0, 2.45, 41.1], [-2.51, 3.22, 40.16], [-2.51, 6.32, 40.14], [-2.51, 0.12, 40.14], [-4.0, 1.29, 39.26], [-4.0, 5.16, 39.26], [-2.51, 7.09, 38.36], [-2.51, 3.99, 38.38], [-2.51, 2.45, 38.38], [-1.02, 3.22, 37.43], [-1.02, 6.32, 37.45], [-1.02, 0.12, 37.45], [-2.54, 1.24, 36.58], [-2.53, 5.15, 36.54], [-3.99, 7.08, 35.74], [-4.02, 3.96, 35.61], [-4.06, 2.43, 35.64], [-2.55, 3.1, 34.74], [-2.52, 6.25, 34.75], [-2.54, 0.02, 34.79], [-1.09, 0.92, 33.97], [-0.92, 5.46, 34.04], [-2.79, 2.37, 33.0], [-1.74, 1.51, 32.36], [-1.2, 3.29, 32.24], [-5.48, 7.09, 49.01], [-3.99, 6.31, 48.24], [-3.99, 0.12, 48.25], [-5.49, 1.32, 47.3], [-5.49, 5.11, 47.29], [-6.98, 7.09, 46.47], [-6.98, 3.98, 46.58], [-6.98, 2.46, 46.58], [-5.49, 3.22, 45.64], [-5.49, 6.32, 45.56], [-5.49, 0.11, 45.56], [-6.98, 1.31, 44.69], [-6.98, 5.13, 44.69], [-5.49, 7.09, 43.8], [-5.49, 3.99, 43.82], [-5.49, 2.45, 43.82], [-4.0, 3.22, 42.89], [-4.0, 6.32, 42.87], [-4.0, 0.12, 42.87], [-5.49, 1.29, 41.98], [-5.49, 5.16, 41.98], [-6.98, 7.09, 41.08], [-6.98, 3.99, 41.1], [-6.98, 2.45, 41.1], [-5.49, 3.22, 40.16], [-5.49, 6.32, 40.14], [-5.49, 0.12, 40.14], [-6.98, 1.29, 39.26], [-6.98, 5.16, 39.26], [-5.49, 7.09, 38.36], [-5.49, 3.99, 38.38], [-5.49, 2.45, 38.38], [-4.01, 3.22, 37.43], [-3.99, 6.32, 37.47], [-3.99, 0.11, 37.48], [-5.49, 1.28, 36.54], [-5.49, 5.17, 36.55], [-6.98, 7.11, 35.73], [-6.94, 4.01, 35.63], [-6.98, 2.48, 35.6], [-5.5, 3.22, 34.55], [-5.51, 6.34, 34.87], [-5.46, 0.11, 34.86], [-4.03, 0.94, 33.81], [-4.14, 5.41, 33.94], [-5.1, 4.61, 32.59], [-6.01, 1.86, 32.55], [-4.45, 2.86, 32.19]], "relaxed_positions_A": [[-4.47, 2.58, 6.99], [-4.47, 0.0, 7.67], [-2.23, 1.29, 8.66], [-4.47, 0.0, 10.44], [-2.23, 1.29, 11.37], [-4.47, 2.58, 12.27], [-2.24, 1.29, 14.09], [-4.47, 2.58, 15.0], [-4.47, 7.74, 15.92], [-4.47, 2.58, 17.74], [-4.47, 7.74, 18.65], [-2.24, 1.29, 19.57], [-4.47, 7.74, 21.39], [-2.24, 1.29, 22.3], [-4.47, 2.58, 23.22], [-2.24, 1.29, 25.04], [-4.47, 2.57, 25.93], [-4.45, -0.01, 26.9], [-4.51, 2.58, 28.72], [-4.44, 7.71, 29.62], [-2.21, 1.21, 30.53], [-6.71, 6.45, 6.99], [-6.71, 3.87, 7.67], [-4.47, 5.16, 8.66], [-6.7, 3.87, 10.44], [-4.47, 5.16, 11.37], [-6.71, 6.45, 12.27], [-4.47, 5.16, 14.09], [-6.71, 6.45, 15.0], [-6.71, 3.87, 15.92], [-6.71, 6.45, 17.74], [-6.71, 3.87, 18.65], [-4.47, 5.16, 19.57], [-6.71, 3.87, 21.39], [-4.47, 5.16, 22.3], [-6.71, 6.45, 23.22], [-4.47, 5.16, 25.04], [-6.7, 6.46, 25.92], [-6.72, 3.88, 26.87], [-6.67, 6.45, 28.68], [-6.72, 3.87, 29.53], [-4.65, 5.27, 30.91], [-8.94, 2.58, 6.99], [-8.94, 0.0, 7.67], [-6.7, 1.29, 8.66], [-8.94, 0.0, 10.44], [-6.7, 1.29, 11.37], [0.0, 2.58, 12.27], [-6.71, 1.29, 14.09], [-8.94, 2.58, 15.0], [0.0, 0.0, 15.92], [-8.94, 2.58, 17.74], [0.0, 0.0, 18.65], [-6.71, 1.29, 19.57], [0.0, 0.0, 21.39], [-6.71, 1.29, 22.3], [-8.94, 2.58, 23.22], [-6.71, 1.29, 25.04], [-0.01, 2.58, 25.93], [-8.93, 7.74, 26.91], [-8.93, 2.55, 28.73], [-8.87, 0.0, 29.61], [-6.55, 1.21, 30.9], [-2.23, 6.45, 6.99], [-2.23, 3.87, 7.67], [-8.94, 5.16, 8.66], [-2.23, 3.87, 10.44], [-8.94, 5.16, 11.37], [-2.24, 6.45, 12.27], [0.0, 5.16, 14.09], [-2.24, 6.45, 15.0], [-2.24, 3.87, 15.92], [-2.24, 6.45, 17.74], [-2.24, 3.87, 18.65], [0.0, 5.16, 19.57], [-2.24, 3.87, 21.39], [0.0, 5.16, 22.3], [-2.24, 6.45, 23.22], [0.0, 5.16, 25.04], [-2.23, 6.45, 25.94], [-2.24, 3.86, 26.91], [-2.24, 6.38, 28.73], [-2.28, 3.84, 29.61], [-8.89, 5.22, 30.53], [-8.47, 7.08, 49.07], [-6.98, 6.31, 48.3], [-6.98, 0.12, 48.31], [-8.48, 1.32, 47.35], [-8.48, 5.11, 47.35], [-1.02, 7.09, 46.53], [-1.02, 3.98, 46.64], [-1.02, 2.45, 46.64], [-8.47, 3.22, 45.7], [-8.47, 6.32, 45.62], [-8.47, 0.11, 45.62], [-1.03, 1.31, 44.75], [-1.03, 5.13, 44.74], [-8.48, 7.09, 43.86], [-8.48, 3.99, 43.88], [-8.48, 2.45, 43.88], [-6.99, 3.22, 42.94], [-6.99, 6.32, 42.92], [-6.99, 0.12, 42.92], [-8.48, 1.28, 42.04], [-8.48, 5.15, 42.04], [-1.02, 7.09, 41.14], [-1.02, 3.99, 41.16], [-1.03, 2.45, 41.16], [-8.48, 3.22, 40.22], [-8.48, 6.32, 40.2], [-8.48, 0.12, 40.2], [-1.03, 1.28, 39.32], [-1.03, 5.15, 39.32], [-8.48, 7.09, 38.41], [-8.48, 3.99, 38.43], [-8.48, 2.45, 38.43], [-6.98, 3.22, 37.47], [-6.99, 6.33, 37.53], [-6.99, 0.12, 37.52], [-8.46, 1.29, 36.57], [-8.45, 5.2, 36.61], [-1.02, 7.09, 35.76], [-1.06, 3.98, 35.65], [-1.01, 2.44, 35.65], [-8.47, 3.31, 34.76], [-8.43, 6.4, 34.83], [-8.46, 0.17, 34.79], [-6.85, 1.03, 33.98], [-6.93, 5.44, 33.89], [-0.39, 4.95, 32.39], [-8.34, 4.0, 33.0], [-6.66, 3.58, 32.22], [-2.51, 7.08, 49.07], [-1.02, 6.31, 48.3], [-1.02, 0.12, 48.31], [-2.52, 1.32, 47.35], [-2.52, 5.11, 47.35], [-4.0, 7.09, 46.53], [-4.0, 3.98, 46.64], [-4.0, 2.45, 46.64], [-2.51, 3.22, 45.7], [-2.51, 6.32, 45.62], [-2.51, 0.11, 45.62], [-4.01, 1.31, 44.75], [-4.01, 5.13, 44.74], [-2.51, 7.09, 43.86], [-2.52, 3.99, 43.88], [-2.52, 2.45, 43.88], [-1.03, 3.22, 42.94], [-1.03, 6.32, 42.92], [-1.02, 0.12, 42.92], [-2.52, 1.28, 42.04], [-2.52, 5.15, 42.04], [-4.0, 7.09, 41.14], [-4.01, 3.99, 41.16], [-4.01, 2.45, 41.16], [-2.52, 3.22, 40.22], [-2.52, 6.32, 40.2], [-2.51, 0.12, 40.2], [-4.01, 1.28, 39.32], [-4.01, 5.15, 39.32], [-2.51, 7.09, 38.41], [-2.52, 3.99, 38.43], [-2.52, 2.45, 38.43], [-1.03, 3.22, 37.48], [-1.03, 6.32, 37.5], [-1.02, 0.11, 37.5], [-2.54, 1.24, 36.61], [-2.53, 5.15, 36.57], [-4.0, 7.07, 35.78], [-4.02, 3.96, 35.64], [-4.06, 2.43, 35.67], [-2.55, 3.1, 34.78], [-2.52, 6.25, 34.8], [-2.54, 0.02, 34.83], [-1.09, 0.92, 33.99], [-0.93, 5.47, 34.05], [-2.78, 2.38, 33.02], [-1.73, 1.51, 32.38], [-1.18, 3.28, 32.3], [-5.49, 7.08, 49.07], [-4.0, 6.31, 48.3], [-4.0, 0.12, 48.31], [-5.5, 1.32, 47.35], [-5.5, 5.11, 47.35], [-6.98, 7.09, 46.53], [-6.99, 3.98, 46.64], [-6.98, 2.45, 46.64], [-5.49, 3.22, 45.7], [-5.49, 6.32, 45.62], [-5.49, 0.11, 45.62], [-6.99, 1.31, 44.75], [-6.99, 5.13, 44.74], [-5.5, 7.09, 43.86], [-5.5, 3.99, 43.88], [-5.5, 2.45, 43.88], [-4.01, 3.22, 42.94], [-4.01, 6.32, 42.92], [-4.0, 0.12, 42.92], [-5.5, 1.28, 42.04], [-5.5, 5.15, 42.04], [-6.99, 7.09, 41.14], [-6.99, 3.99, 41.16], [-6.99, 2.45, 41.16], [-5.5, 3.22, 40.22], [-5.5, 6.32, 40.2], [-5.5, 0.12, 40.2], [-6.99, 1.28, 39.32], [-6.99, 5.15, 39.32], [-5.5, 7.09, 38.41], [-5.5, 3.99, 38.43], [-5.5, 2.45, 38.43], [-4.01, 3.22, 37.47], [-4.0, 6.32, 37.52], [-4.0, 0.11, 37.53], [-5.49, 1.28, 36.58], [-5.5, 5.16, 36.59], [-6.98, 7.11, 35.78], [-6.95, 4.01, 35.66], [-6.99, 2.48, 35.64], [-5.51, 3.22, 34.59], [-5.51, 6.34, 34.91], [-5.46, 0.11, 34.9], [-4.02, 0.95, 33.87], [-4.15, 5.4, 33.99], [-5.11, 4.6, 32.63], [-5.99, 1.86, 32.59], [-4.44, 2.88, 32.24]], "largest_force_eV_per_A": 0.051}, "notes_on_the_results": {"warnings": ["The joined cell has next to no gap in r²SCAN, so the offsets depend on how the states there are filled.", "The joined cell has rearranged, moving an atom of O in LiO by 1.6 Å, and another search could end elsewhere.", "The crystals have begun to react or mix, and the values include that. These atoms have lost at least half of their shortest bonds to their own crystal, and are bonded to the other: 2 O of LiO (from O to Mg)."]}, "run_times": ["structure search with the learned potential PET-MAD and D3 (228 atoms): 651 s on 16 vCPUs (AMD EPYC).", "r²SCAN+rVV10 potentials and edges of a bulk crystal in our DFT code, 2 runs (3 to 8 atoms): 4 to 5 s each on 16 vCPUs (AMD EPYC).", "HSE06 band edges of a bulk crystal in our DFT code, 2 runs (3 to 8 atoms): 3 to 7 s each on 16 vCPUs (AMD EPYC).", "r²SCAN+rVV10 relaxation of a slab in our DFT code, 3 runs (84 to 228 atoms): 46 to 312 s each on 16 vCPUs (AMD EPYC, Intel Xeon).", "r²SCAN+rVV10 single point of a slab in our DFT code, 3 runs (84 to 228 atoms): 78 to 294 s each on 16 vCPUs (AMD EPYC)."]}